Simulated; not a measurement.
{"formula": "Ba2LuAlSe5", "space_group": "P-1", "property": "orbital make-up of the electronic states", "method": {"name": "r²SCAN+rVV10, with Löwdin's projections of the states", "program": "our DFT code", "known_error": "In our tests on 61 crystals, our DFT code and VASP agreed within 0.05 eV on a centre and 1 point on a share nine times in ten, but another choice of orbitals often changes a share by 10 to 60% of itself, and typically moves a centre by 0.1 eV, or by 0.3 for an early metal's d and 0.7 for a metal's p."}, "notes": ["Our DFT code projects the states on free atoms' orbitals, made orthogonal by Löwdin's method, and our own script averages over energy, so counts and shares are approximate.", "A shell's centre is the mean energy of the middle 80% of its filled states, over all its element's atoms, and its marks are the means around their 10% and 90% points. Its count includes its share of the bonds, so a formally empty shell has one too.", "Energies are from the valence-band top, and states are counted down to −12 eV, or −17 for Ba 5p, Lu 5d, Al 3p and Se 4p. A shell may have gaps between its marks, so its centre is a mean and needn't be a level. Weight in a distant band can pull a mark far out, and the centre too.", "The shares of the highest filled and the lowest empty state are means over any states that are degenerate with them. Those within 0.3 eV can differ, since a flatter band nearby can outweigh that state.", "The rest of the states lies in shells that aren't named, such as most elements' outer s, or in no orbital, as between the atoms. Most metals' empty p shells aren't projected on, so their neighbours' counts and shares take in part of that weight.", "The empty d shell of Ba is projected on for the shares, and not for the counts.", "The d shells of Ba and Lu are wide enough to take in part of the neighbours' states, so their weight in the filled states can be too high.", "r²SCAN puts Lu's filled 4f levels too high, so their centre is too shallow.", "These states are calculated without spin–orbit coupling, which would split Ba 5p, Lu 4f and Se 4p.", "The remaining notes are on the crystal's structure and ground state.", "The gap in r²SCAN+rVV10 is typically 20 to 30% too narrow, by our tests."], "values": {"filled_shells": {"Ba 5p": {"electrons_per_atom": 6.0, "centre_eV": -12.33, "lower_mark_eV": -13.0, "upper_mark_eV": -11.4}, "Lu 5d": {"electrons_per_atom": 1.8, "centre_eV": null, "lower_mark_eV": null, "upper_mark_eV": -1.0}, "Lu 4f": {"electrons_per_atom": 14.0, "centre_eV": -4.27, "lower_mark_eV": -4.3, "upper_mark_eV": -4.2}, "Al 3p": {"electrons_per_atom": 1.8, "centre_eV": null, "lower_mark_eV": null, "upper_mark_eV": -2.0}, "Se 4p": {"electrons_per_atom": 5.0, "centre_eV": -1.74, "lower_mark_eV": -3.6, "upper_mark_eV": -0.5}}, "shares_within_0.3_eV_of_the_valence_band_top_percent": {"Se 4p": 91, "Ba 5d": 3, "Lu 5d": 3, "the rest": 3}, "shares_within_0.3_eV_of_the_conduction_band_bottom_percent": {"Ba 5d": 46, "Lu 5d": 39, "Se 4p": 5, "Al 3p": 1, "the rest": 9}, "shares_of_the_highest_filled_state_percent": {"Se 4p": 94, "Lu 5d": 3, "Ba 5d": 1, "the rest": 2}, "shares_of_the_lowest_empty_state_percent": {"Ba 5d": 50, "Lu 5d": 37, "Se 4p": 3, "Al 3p": 1, "the rest": 8}}, "structure": {"cell": {"a": 7.281, "b": 8.588, "c": 9.368, "alpha": 103.38, "beta": 103.03, "gamma": 107.27}, "sites": [["Ba", "2i", 0.1297, 0.4751, 0.2858], ["Ba", "2i", 0.1598, 0.9899, 0.2932], ["Lu", "2i", 0.4983, 0.2285, 0.9987], ["Al", "2i", 0.3061, 0.3727, 0.692], ["Se", "2i", -0.0064, 0.2435, 0.4954], ["Se", "2i", 0.2095, 0.9132, 0.9457], ["Se", "2i", 0.2168, 0.4095, 0.9293], ["Se", "2i", 0.4826, 0.6538, 0.6913], ["Se", "2i", 0.4886, 0.1848, 0.69]], "relaxed_in": "r²SCAN+rVV10", "starting_structure": "a guess, made by putting other elements into another crystal's structure, and relaxing or resizing it with learned potentials"}, "ground_state": {"method": "r²SCAN+rVV10", "program": "our DFT code", "energy_above_hull_meV_per_atom": 0, "magnetic_order": "none"}, "notes_on_the_results": {"notes": ["Part of Lu 5d lies far down, among the s bands, which pull its lower mark down to −11.9 eV, and can pull its centre too, which comes out at −3.22 eV, so neither is given as a value.", "Part of Al 3p lies far down, among the s bands, which pull its lower mark down to −12.7 eV, and can pull its centre too, which comes out at −5.97 eV, so neither is given as a value.", "The highest energy at which Ba 5p holds most of the states is −11.99 eV, with no empty range between that and the next filled states."]}, "run_times": {"this_property": ["Our DFT code, r²SCAN+rVV10 single point with density of states, 2 runs (18 atoms, 48 k-points, 441-point k-mesh for the density of states): 3.4 to 4.3 min each on 16 vCPUs (Intel Xeon).", "Of these, the runs added for the analysis of the shells (methods run: r²SCAN+rVV10) used 54 vCPU-minutes.", "Of these, the runs added for the analysis of the band edges (methods run: r²SCAN+rVV10) used 69 vCPU-minutes.", "A calculation may also rest on runs that weren't added for it."]}}